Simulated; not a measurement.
{"series": "Adsorption of water and the alcohols, ROH, on β-Si₃N₄(0001) with 6.0 OH and 6.0 NH per nm², beyond DFT", "what_changes": "the group R", "about": "These values are gathered from the members' own records, and the series may have further members that aren't given here. A pair of members is compared in the methods that have both. The methods disagree on it if two put it in opposite orders, each by more than any stated margin, and it's otherwise too close to tell if one is within that margin. Signs are counted likewise. A percentage is null where the mean size is within the margin. Agreement between methods doesn't show that they're right.", "quantities": [{"quantity": "adsorption energy, in eV", "methods_and_checks": ["Plane-wave PAW DFT, with one adsorbate in a periodic slab's cell. A learned potential proposed the poses, r²SCAN+rVV10 relaxed the best, and the other functionals took its lowest structure, which they relaxed again on metals and left as it was elsewhere, so another form may be lower in them. Each value is for the lowest structure found in which the adsorbate stays whole, counted from the clean slab and the free adsorbate, and is negative for binding. A member that reacted in every start, or in effect in its lowest structure, is missing. Reactions weren't searched for and no barrier was calculated, so a member with no remark on a lower product may be only metastable too. Members can also differ in their cell, as each one's coverage shows, and unlike surfaces in their slab's thickness and in how fully they're ended. The methods beyond DFT are single points on r²SCAN+rVV10's structures. The RPA takes the whole slab and PBEsol's orbitals, and rSE adds renormalised single excitations. A CCSD(T)-corrected value is RPA+rSE's on the slab, or failing that r²SCAN+rVV10's, plus CCSD(T)'s difference from it on a capped cluster."], "members": [{"member": "H2O", "note": "0.7 per nm²; hydrogen-bonded; counted from a metastable form of the clean slab; in r²SCAN+rVV10 its class is unchecked against measurements; in CCSD(T) its class is unchecked against measurements", "CCSD(T)-corrected": -0.53, "RPA+rSE": -0.56, "RPA": -0.48, "r²SCAN+rVV10": -0.63, "rev-vdW-DF2": -0.57, "RPBE-D3": -0.48, "HSE06-D3": -0.58, "ωB97M-V": -0.58}, {"member": "EtOH", "note": "0.7 per nm²; hydrogen-bonded; counted from a metastable form of the clean slab; in r²SCAN+rVV10 its class is unchecked against measurements; in CCSD(T) its class is unchecked against measurements", "CCSD(T)-corrected": -0.7, "RPA+rSE": -0.74, "RPA": -0.63, "r²SCAN+rVV10": -0.79, "rev-vdW-DF2": -0.73, "RPBE-D3": -0.66, "HSE06-D3": -0.75, "ωB97M-V": -0.76}], "agreement": {"margin": 0.05, "all methods": {"on_each_member's_sign": {"agree": 2, "disagree": 0}, "on_each_pair's_order": {"agree": 1, "disagree": 0}}, "RPA+rSE against CCSD(T)-corrected": {"on_each_member's_sign": {"agree": 2, "disagree": 0}, "on_each_pair's_order": {"agree": 1, "disagree": 0}, "mean_difference": -0.035, "mean_absolute_difference_as_percent_of_the_mean_size": 5.7, "mean_absolute_difference_in_changes_between_members_as_percent_of_their_mean_size": 5.9}, "RPA against CCSD(T)-corrected": {"on_each_member's_sign": {"agree": 2, "disagree": 0}, "on_each_pair's_order": {"agree": 1, "disagree": 0}, "mean_difference": 0.06, "mean_absolute_difference_as_percent_of_the_mean_size": 9.8, "mean_absolute_difference_in_changes_between_members_as_percent_of_their_mean_size": 11.8}, "r²SCAN+rVV10 against CCSD(T)-corrected": {"on_each_member's_sign": {"agree": 2, "disagree": 0}, "on_each_pair's_order": {"agree": 1, "disagree": 0}, "mean_difference": -0.095, "mean_absolute_difference_as_percent_of_the_mean_size": 15.4, "mean_absolute_difference_in_changes_between_members_as_percent_of_their_mean_size": 5.9}, "rev-vdW-DF2 against CCSD(T)-corrected": {"on_each_member's_sign": {"agree": 2, "disagree": 0}, "on_each_pair's_order": {"agree": 1, "disagree": 0}, "mean_difference": -0.035, "mean_absolute_difference_as_percent_of_the_mean_size": 5.7, "mean_absolute_difference_in_changes_between_members_as_percent_of_their_mean_size": 5.9}, "RPBE-D3 against CCSD(T)-corrected": {"on_each_member's_sign": {"agree": 2, "disagree": 0}, "on_each_pair's_order": {"agree": 1, "disagree": 0}, "mean_difference": 0.045, "mean_absolute_difference_as_percent_of_the_mean_size": 7.3, "mean_absolute_difference_in_changes_between_members_as_percent_of_their_mean_size": 5.9}, "HSE06-D3 against CCSD(T)-corrected": {"on_each_member's_sign": {"agree": 2, "disagree": 0}, "on_each_pair's_order": {"agree": 1, "disagree": 0}, "mean_difference": -0.05, "mean_absolute_difference_as_percent_of_the_mean_size": 8.1, "mean_absolute_difference_in_changes_between_members_as_percent_of_their_mean_size": 0.0}, "ωB97M-V against CCSD(T)-corrected": {"on_each_member's_sign": {"agree": 2, "disagree": 0}, "on_each_pair's_order": {"agree": 1, "disagree": 0}, "mean_difference": -0.055, "mean_absolute_difference_as_percent_of_the_mean_size": 8.9, "mean_absolute_difference_in_changes_between_members_as_percent_of_their_mean_size": 5.9}}}]}